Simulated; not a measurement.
{"series": "Thermal ALD from TiCpCl3 and SiCl4 and then H2", "what_changes": "the film or its face", "about": "These values are gathered from the members' own records, and the series may have further members that aren't given here. A pair of members is compared in the methods that have both. The methods disagree on it if two put it in opposite orders, each by more than any stated margin, and it's otherwise too close to tell if one is within that margin. Signs are counted likewise. A percentage is null where the mean size is within the margin. Agreement between methods doesn't show that they're right.", "quantities": [{"quantity": "the lowest temperature at which the film grows, limited or not, in K", "methods_and_checks": ["Our own mean-field simulations of thermal ALD on one face of the film, every 25 °C from 50 to 650 °C, with rate constants from plane-wave DFT: rev-vdW-DF2's structures and vibrations, and each functional's single points. Doses are 10 Pa of the precursor for 2 s and 100 Pa of each co-reactant for 10 s. optB88-vdW is close kin to rev-vdW-DF2, and RPBE has no dispersion, which can give a molecule a false barrier to landing. The model has only the film's own surface and buries free carbon only where a quantity says so, so it can miss the decomposition that ends a real window. It assumes that by-products never return, so that an uphill cycle can run, that a dose of Si or B limits itself, and that just one layer of a compound film can react in a cycle, and mixes freely. It also assumes that H and a co-reactant's own species don't crowd the precursor's, though in DFT's layers they do. Many windows rest on that, so a note gives rev-vdW-DF2's value with shared crowding where it differs. Each cycle has its own list of steps, whose choice can change a carbon-bearing precursor's growth hundreds of times, and decide whether there is any. A full layer can jam, since a step's products need their whole size in it, which can give a false lack of growth. Growth can be very sensitive to those sizes: making one residue 7% smaller cut one cycle's a hundredfold, and giving fragments that differ only in H their own sizes, in place of one, moved some onsets by over 200 K, in several functionals alike. Growth counts as the film's where it's near its composition, the precursor doesn't go on depositing with its residues, and no one foreign solid stays favoured, with over one atom a nm² of its foreign elements on the face, through all the doses (in unlimited growth, the precursor's) of the last cycle, or of most of the last ones where they swing. One usually is after some dose, so a real film may be impure. Growth doesn't count as self-limited where a longer dose of the precursor, or of a co-reactant with Al or Zn, was found to raise the deposit steeply, to several layers. All four functionals put every checked deposition from a halide, a carbonyl or RuO4 too far uphill, by about half of its enthalpy's mean size, so a lack of growth, or etching, may be false even where they agree. This model missed our pass mark against published processes (70% of each outcome right, and temperatures within 50 K, better than guessing their median and 75% in order). So did an earlier version, whose cases guided its changes. It ran at its own doses, on flat faces, and is fitted to no case, but wasn't built blind to any. Growth counted, self-limited or not, at any temperature that the paper tried, unless one foreign solid stayed favoured. The figures are rev-vdW-DF2's. Its new cases are too few for a pass. Of 6 processes that grew the metal, it grew it in 3, but all of those are just old cases with one more dose. In 6 that grew an oxide or a nitride, it grew no metal, but nothing else either. For 7 precursors, its temperatures of decomposition were a mean 219 K from the published ones (42% of the absolute temperature; +162 K with its sign), or 120 K (23%; +40 K) if their carbon can become graphite, against 85 K for guessing their median. Many of the published ones are only upper bounds, and one is disputed. On the old cases, which are no test of the changes, it grew the metal in 19 of the 24 that did (RPBE in 4, and rev-vdW-DF2 in 2 if every adsorbate crowds every other), and wrongly in 3 of the 11 that didn't. It was off by 78 K (16%; +58 K) in 18 lowest reported temperatures of growth, against 47 K for guessing, and by 267 K (50%; +255 K) in 8 of decomposition, or 126 K (24%; +37 K) with graphite, against 86 K. Temperatures outside 50 to 650 °C count as those ends, and without graphite 9 of the 15 precursors didn't decompose below 650 °C. Most of the processes that grew the metal burn the ligands of Ru, Rh or Ir, and none confirms the model's growth from a chloride, or of a silicide or an aluminide. The model also missed our pass mark on published processes for Co, Cu, Ni, Pt, W and four nitrides, with no silicide or aluminide among them. They were listed beforehand, but the model was then changed after runs on closely related cycles, and a few weren't calculated. In rev-vdW-DF2 it grew the metal in 13 of 15 that did (7 if every adsorbate crowds every other, and 4 in RPBE), though two of those were only a Cu precursor's own decomposition. The count stayed at 13 until more of nitrogen's steps were added, which made it 14, but that came after these results had been seen, so the gain is no test. It grew the metal in just 2 of 12 more that had been set aside as poorer tests. It grew a conducting nitride in 2 of 10 that did, and only from 450 °C. Of 28 that gave an oxide, another nitride or nothing, it wrongly grew the conductor in 11 (4 with that crowding), and nothing in 14. With O₂ or O₃ as the only co-reactant, all 12 processes of Co, Cu, Ni and W really gave oxides, but it gave the metal in 7. It was off by a mean 122 K (23% of the absolute temperature; +89 K with its sign) in 11 lowest reported temperatures of growth, most of all on the nitrides, against 79 K for guessing their median. In 11 temperatures of decomposition, many only bounds and none on Cu or Ni, it was off by 264 K (51%; +264 K), or 135 K (26%; +84 K) with graphite, against 66 K. Those figures count as 650 °C the 2 that didn't grow below that, and the 7 that didn't decompose (1 with graphite)."], "members": [{"member": "C49-TiSi₂(021)", "note": "The precursor's carbon has no sink in the model's main runs, so any that stays shuts the face, and limits the growth by assumption. A lack of deposition by the precursor alone, or a window's upper end, is therefore no sign that it's stable. In the other limit, if its carbon can also become graphite with no barrier, which may be too easy, the precursor alone first goes on depositing at 475 °C in rev-vdW-DF2. Only bare C atoms and chains become graphite, so any other fragments can jam the face, and delay that by over 100 K."}, {"member": "C54-TiSi₂(111)", "note": "The precursor's carbon has no sink in the model's main runs, so any that stays shuts the face, and limits the growth by assumption. A lack of deposition by the precursor alone, or a window's upper end, is therefore no sign that it's stable. In the other limit, if its carbon can also become graphite with no barrier, which may be too easy, the precursor alone first goes on depositing at 475 °C in rev-vdW-DF2. Only bare C atoms and chains become graphite, so any other fragments can jam the face, and delay that by over 100 K. Near or below the simulated amounts of C*, Cl* and Si*, DFT's layers rebuild the face or react, so their saturation is unsure, and a real face may go on reacting."}, {"member": "C54-TiSi₂(131)", "note": "With shared crowding, none. The cycles already deposit from 673 K in rev-vdW-DF2 (solid SiC), and only the favouring of that solid keeps this from counting. How much of it would form wasn't calculated. The precursor's carbon has no sink in the model's main runs, so any that stays shuts the face, and limits the growth by assumption. A lack of deposition by the precursor alone, or a window's upper end, is therefore no sign that it's stable. In the other limit, if its carbon can also become graphite with no barrier, which may be too easy, the precursor alone first goes on depositing at 425 °C in rev-vdW-DF2. Only bare C atoms and chains become graphite, so any other fragments can jam the face, and delay that by over 100 K. ", "rev-vdW-DF2": 698.0, "r²SCAN+rVV10": 723.0}, {"member": "TiSi(210)", "note": "With shared crowding, 798 K. The cycles already deposit from 648 K in r²SCAN+rVV10 (solid TiC), and only the favouring of that solid keeps this from counting. How much of it would form wasn't calculated. At 475 to 500 °C in r²SCAN+rVV10 the deposit's ratio of Si to Ti is over an eighth off 1, so some or all of it is another silicide or the metal, though it counts as TiSi. The precursor's carbon has no sink in the model's main runs, so any that stays shuts the face, and limits the growth by assumption. A lack of deposition by the precursor alone, or a window's upper end, is therefore no sign that it's stable. In the other limit, if its carbon can also become graphite with no barrier, which may be too easy, the precursor alone first goes on depositing at 350 °C in rev-vdW-DF2. Only bare C atoms and chains become graphite, so any other fragments can jam the face, and delay that by over 100 K. At 375 to 400 °C in rev-vdW-DF2; 400 °C in r²SCAN+rVV10; 400 °C in optB88-vdW the cycles don't settle, but swing, and their mean is given. Such swings need the model's uniform layer, and may not be real.", "r²SCAN+rVV10": 748.0}, {"member": "Ti₅Si₃(0001)", "note": "The precursor's carbon has no sink in the model's main runs, so any that stays shuts the face, and limits the growth by assumption. A lack of deposition by the precursor alone, or a window's upper end, is therefore no sign that it's stable. In the other limit, if its carbon can also become graphite with no barrier, which may be too easy, the precursor alone still stops up to 650 °C in rev-vdW-DF2. Other residues, or fragments that don't reach bare C, can still shut the face, so that is no sign of stability either. "}]}, {"quantity": "the lowest temperature at which one dose of the precursor by itself leaves a C atom a nm² in broken ligands, in K", "methods_and_checks": ["Our own mean-field simulations of thermal ALD on one face of the film, every 25 °C from 50 to 650 °C, with rate constants from plane-wave DFT: rev-vdW-DF2's structures and vibrations, and each functional's single points. Doses are 10 Pa of the precursor for 2 s and 100 Pa of each co-reactant for 10 s. optB88-vdW is close kin to rev-vdW-DF2, and RPBE has no dispersion, which can give a molecule a false barrier to landing. The model has only the film's own surface and buries free carbon only where a quantity says so, so it can miss the decomposition that ends a real window. It assumes that by-products never return, so that an uphill cycle can run, that a dose of Si or B limits itself, and that just one layer of a compound film can react in a cycle, and mixes freely. It also assumes that H and a co-reactant's own species don't crowd the precursor's, though in DFT's layers they do. Many windows rest on that, so a note gives rev-vdW-DF2's value with shared crowding where it differs. Each cycle has its own list of steps, whose choice can change a carbon-bearing precursor's growth hundreds of times, and decide whether there is any. A full layer can jam, since a step's products need their whole size in it, which can give a false lack of growth. Growth can be very sensitive to those sizes: making one residue 7% smaller cut one cycle's a hundredfold, and giving fragments that differ only in H their own sizes, in place of one, moved some onsets by over 200 K, in several functionals alike. Growth counts as the film's where it's near its composition, the precursor doesn't go on depositing with its residues, and no one foreign solid stays favoured, with over one atom a nm² of its foreign elements on the face, through all the doses (in unlimited growth, the precursor's) of the last cycle, or of most of the last ones where they swing. One usually is after some dose, so a real film may be impure. Growth doesn't count as self-limited where a longer dose of the precursor, or of a co-reactant with Al or Zn, was found to raise the deposit steeply, to several layers. All four functionals put every checked deposition from a halide, a carbonyl or RuO4 too far uphill, by about half of its enthalpy's mean size, so a lack of growth, or etching, may be false even where they agree. This model missed our pass mark against published processes (70% of each outcome right, and temperatures within 50 K, better than guessing their median and 75% in order). So did an earlier version, whose cases guided its changes. It ran at its own doses, on flat faces, and is fitted to no case, but wasn't built blind to any. Growth counted, self-limited or not, at any temperature that the paper tried, unless one foreign solid stayed favoured. The figures are rev-vdW-DF2's. Its new cases are too few for a pass. Of 6 processes that grew the metal, it grew it in 3, but all of those are just old cases with one more dose. In 6 that grew an oxide or a nitride, it grew no metal, but nothing else either. For 7 precursors, its temperatures of decomposition were a mean 219 K from the published ones (42% of the absolute temperature; +162 K with its sign), or 120 K (23%; +40 K) if their carbon can become graphite, against 85 K for guessing their median. Many of the published ones are only upper bounds, and one is disputed. On the old cases, which are no test of the changes, it grew the metal in 19 of the 24 that did (RPBE in 4, and rev-vdW-DF2 in 2 if every adsorbate crowds every other), and wrongly in 3 of the 11 that didn't. It was off by 78 K (16%; +58 K) in 18 lowest reported temperatures of growth, against 47 K for guessing, and by 267 K (50%; +255 K) in 8 of decomposition, or 126 K (24%; +37 K) with graphite, against 86 K. Temperatures outside 50 to 650 °C count as those ends, and without graphite 9 of the 15 precursors didn't decompose below 650 °C. Most of the processes that grew the metal burn the ligands of Ru, Rh or Ir, and none confirms the model's growth from a chloride, or of a silicide or an aluminide. The model also missed our pass mark on published processes for Co, Cu, Ni, Pt, W and four nitrides, with no silicide or aluminide among them. They were listed beforehand, but the model was then changed after runs on closely related cycles, and a few weren't calculated. In rev-vdW-DF2 it grew the metal in 13 of 15 that did (7 if every adsorbate crowds every other, and 4 in RPBE), though two of those were only a Cu precursor's own decomposition. The count stayed at 13 until more of nitrogen's steps were added, which made it 14, but that came after these results had been seen, so the gain is no test. It grew the metal in just 2 of 12 more that had been set aside as poorer tests. It grew a conducting nitride in 2 of 10 that did, and only from 450 °C. Of 28 that gave an oxide, another nitride or nothing, it wrongly grew the conductor in 11 (4 with that crowding), and nothing in 14. With O₂ or O₃ as the only co-reactant, all 12 processes of Co, Cu, Ni and W really gave oxides, but it gave the metal in 7. It was off by a mean 122 K (23% of the absolute temperature; +89 K with its sign) in 11 lowest reported temperatures of growth, most of all on the nitrides, against 79 K for guessing their median. In 11 temperatures of decomposition, many only bounds and none on Cu or Ni, it was off by 264 K (51%; +264 K), or 135 K (26%; +84 K) with graphite, against 66 K. Those figures count as 650 °C the 2 that didn't grow below that, and the 7 that didn't decompose (1 with graphite)."], "members": [{"member": "C49-TiSi₂(021)", "note": "With shared crowding, 798 K. The precursor's carbon has no sink in the model's main runs, so any that stays shuts the face, and limits the growth by assumption. A lack of deposition by the precursor alone, or a window's upper end, is therefore no sign that it's stable. In the other limit, if its carbon can also become graphite with no barrier, which may be too easy, the precursor alone first goes on depositing at 475 °C in rev-vdW-DF2. Only bare C atoms and chains become graphite, so any other fragments can jam the face, and delay that by over 100 K.", "rev-vdW-DF2": 598.0, "r²SCAN+rVV10": 598.0, "optB88-vdW": 573.0}, {"member": "C54-TiSi₂(111)", "note": "The precursor's carbon has no sink in the model's main runs, so any that stays shuts the face, and limits the growth by assumption. A lack of deposition by the precursor alone, or a window's upper end, is therefore no sign that it's stable. In the other limit, if its carbon can also become graphite with no barrier, which may be too easy, the precursor alone first goes on depositing at 475 °C in rev-vdW-DF2. Only bare C atoms and chains become graphite, so any other fragments can jam the face, and delay that by over 100 K. Near or below the simulated amounts of C* and Cl*, DFT's layers rebuild the face or react, so their saturation is unsure, and a real face may go on reacting.", "rev-vdW-DF2": 623.0, "r²SCAN+rVV10": 648.0}, {"member": "C54-TiSi₂(131)", "note": "With shared crowding, 573 K. The precursor's carbon has no sink in the model's main runs, so any that stays shuts the face, and limits the growth by assumption. A lack of deposition by the precursor alone, or a window's upper end, is therefore no sign that it's stable. In the other limit, if its carbon can also become graphite with no barrier, which may be too easy, the precursor alone first goes on depositing at 425 °C in rev-vdW-DF2. Only bare C atoms and chains become graphite, so any other fragments can jam the face, and delay that by over 100 K.", "rev-vdW-DF2": 423.0, "optB88-vdW": 423.0, "RPBE": 573.0}, {"member": "TiSi(210)", "note": "With shared crowding, 448 K. The precursor's carbon has no sink in the model's main runs, so any that stays shuts the face, and limits the growth by assumption. A lack of deposition by the precursor alone, or a window's upper end, is therefore no sign that it's stable. In the other limit, if its carbon can also become graphite with no barrier, which may be too easy, the precursor alone first goes on depositing at 350 °C in rev-vdW-DF2. Only bare C atoms and chains become graphite, so any other fragments can jam the face, and delay that by over 100 K.", "r²SCAN+rVV10": 448.0, "RPBE": 748.0}, {"member": "Ti₅Si₃(0001)", "note": "Perhaps lower in rev-vdW-DF2, r²SCAN+rVV10, optB88-vdW and RPBE. The precursor's carbon has no sink in the model's main runs, so any that stays shuts the face, and limits the growth by assumption. A lack of deposition by the precursor alone, or a window's upper end, is therefore no sign that it's stable. In the other limit, if its carbon can also become graphite with no barrier, which may be too easy, the precursor alone still stops up to 650 °C in rev-vdW-DF2. Other residues, or fragments that don't reach bare C, can still shut the face, so that is no sign of stability either.", "rev-vdW-DF2": 323.0, "r²SCAN+rVV10": 323.0, "optB88-vdW": 323.0, "RPBE": 323.0}]}, {"quantity": "the lowest temperature at which the precursor by itself goes on depositing if its carbon can also become graphite with no barrier, in K", "methods_and_checks": ["Our own mean-field simulations of thermal ALD on one face of the film, every 25 °C from 50 to 650 °C, with rate constants from plane-wave DFT: rev-vdW-DF2's structures and vibrations, and each functional's single points. Doses are 10 Pa of the precursor for 2 s and 100 Pa of each co-reactant for 10 s. optB88-vdW is close kin to rev-vdW-DF2, and RPBE has no dispersion, which can give a molecule a false barrier to landing. The model has only the film's own surface and buries free carbon only where a quantity says so, so it can miss the decomposition that ends a real window. It assumes that by-products never return, so that an uphill cycle can run, that a dose of Si or B limits itself, and that just one layer of a compound film can react in a cycle, and mixes freely. It also assumes that H and a co-reactant's own species don't crowd the precursor's, though in DFT's layers they do. Many windows rest on that, so a note gives rev-vdW-DF2's value with shared crowding where it differs. Each cycle has its own list of steps, whose choice can change a carbon-bearing precursor's growth hundreds of times, and decide whether there is any. A full layer can jam, since a step's products need their whole size in it, which can give a false lack of growth. Growth can be very sensitive to those sizes: making one residue 7% smaller cut one cycle's a hundredfold, and giving fragments that differ only in H their own sizes, in place of one, moved some onsets by over 200 K, in several functionals alike. Growth counts as the film's where it's near its composition, the precursor doesn't go on depositing with its residues, and no one foreign solid stays favoured, with over one atom a nm² of its foreign elements on the face, through all the doses (in unlimited growth, the precursor's) of the last cycle, or of most of the last ones where they swing. One usually is after some dose, so a real film may be impure. Growth doesn't count as self-limited where a longer dose of the precursor, or of a co-reactant with Al or Zn, was found to raise the deposit steeply, to several layers. All four functionals put every checked deposition from a halide, a carbonyl or RuO4 too far uphill, by about half of its enthalpy's mean size, so a lack of growth, or etching, may be false even where they agree. This model missed our pass mark against published processes (70% of each outcome right, and temperatures within 50 K, better than guessing their median and 75% in order). So did an earlier version, whose cases guided its changes. It ran at its own doses, on flat faces, and is fitted to no case, but wasn't built blind to any. Growth counted, self-limited or not, at any temperature that the paper tried, unless one foreign solid stayed favoured. The figures are rev-vdW-DF2's. Its new cases are too few for a pass. Of 6 processes that grew the metal, it grew it in 3, but all of those are just old cases with one more dose. In 6 that grew an oxide or a nitride, it grew no metal, but nothing else either. For 7 precursors, its temperatures of decomposition were a mean 219 K from the published ones (42% of the absolute temperature; +162 K with its sign), or 120 K (23%; +40 K) if their carbon can become graphite, against 85 K for guessing their median. Many of the published ones are only upper bounds, and one is disputed. On the old cases, which are no test of the changes, it grew the metal in 19 of the 24 that did (RPBE in 4, and rev-vdW-DF2 in 2 if every adsorbate crowds every other), and wrongly in 3 of the 11 that didn't. It was off by 78 K (16%; +58 K) in 18 lowest reported temperatures of growth, against 47 K for guessing, and by 267 K (50%; +255 K) in 8 of decomposition, or 126 K (24%; +37 K) with graphite, against 86 K. Temperatures outside 50 to 650 °C count as those ends, and without graphite 9 of the 15 precursors didn't decompose below 650 °C. Most of the processes that grew the metal burn the ligands of Ru, Rh or Ir, and none confirms the model's growth from a chloride, or of a silicide or an aluminide. The model also missed our pass mark on published processes for Co, Cu, Ni, Pt, W and four nitrides, with no silicide or aluminide among them. They were listed beforehand, but the model was then changed after runs on closely related cycles, and a few weren't calculated. In rev-vdW-DF2 it grew the metal in 13 of 15 that did (7 if every adsorbate crowds every other, and 4 in RPBE), though two of those were only a Cu precursor's own decomposition. The count stayed at 13 until more of nitrogen's steps were added, which made it 14, but that came after these results had been seen, so the gain is no test. It grew the metal in just 2 of 12 more that had been set aside as poorer tests. It grew a conducting nitride in 2 of 10 that did, and only from 450 °C. Of 28 that gave an oxide, another nitride or nothing, it wrongly grew the conductor in 11 (4 with that crowding), and nothing in 14. With O₂ or O₃ as the only co-reactant, all 12 processes of Co, Cu, Ni and W really gave oxides, but it gave the metal in 7. It was off by a mean 122 K (23% of the absolute temperature; +89 K with its sign) in 11 lowest reported temperatures of growth, most of all on the nitrides, against 79 K for guessing their median. In 11 temperatures of decomposition, many only bounds and none on Cu or Ni, it was off by 264 K (51%; +264 K), or 135 K (26%; +84 K) with graphite, against 66 K. Those figures count as 650 °C the 2 that didn't grow below that, and the 7 that didn't decompose (1 with graphite)."], "members": [{"member": "C49-TiSi₂(021)", "note": "No temperature can be given in RPBE. The precursor's carbon has no sink in the model's main runs, so any that stays shuts the face, and limits the growth by assumption. A lack of deposition by the precursor alone, or a window's upper end, is therefore no sign that it's stable. In the other limit, if its carbon can also become graphite with no barrier, which may be too easy, the precursor alone first goes on depositing at 475 °C in rev-vdW-DF2. Only bare C atoms and chains become graphite, so any other fragments can jam the face, and delay that by over 100 K.", "rev-vdW-DF2": 748.0, "r²SCAN+rVV10": 623.0, "optB88-vdW": 573.0}, {"member": "C54-TiSi₂(111)", "note": "No temperature can be given in RPBE. The precursor's carbon has no sink in the model's main runs, so any that stays shuts the face, and limits the growth by assumption. A lack of deposition by the precursor alone, or a window's upper end, is therefore no sign that it's stable. In the other limit, if its carbon can also become graphite with no barrier, which may be too easy, the precursor alone first goes on depositing at 475 °C in rev-vdW-DF2. Only bare C atoms and chains become graphite, so any other fragments can jam the face, and delay that by over 100 K. Near or below the simulated amounts of C* and Cl*, DFT's layers rebuild the face or react, so their saturation is unsure, and a real face may go on reacting.", "rev-vdW-DF2": 748.0, "r²SCAN+rVV10": 773.0, "optB88-vdW": 723.0}, {"member": "C54-TiSi₂(131)", "note": "The precursor's carbon has no sink in the model's main runs, so any that stays shuts the face, and limits the growth by assumption. A lack of deposition by the precursor alone, or a window's upper end, is therefore no sign that it's stable. In the other limit, if its carbon can also become graphite with no barrier, which may be too easy, the precursor alone first goes on depositing at 425 °C in rev-vdW-DF2. Only bare C atoms and chains become graphite, so any other fragments can jam the face, and delay that by over 100 K.", "rev-vdW-DF2": 698.0, "r²SCAN+rVV10": 748.0, "optB88-vdW": 698.0, "RPBE": 748.0}, {"member": "TiSi(210)", "note": "The precursor's carbon has no sink in the model's main runs, so any that stays shuts the face, and limits the growth by assumption. A lack of deposition by the precursor alone, or a window's upper end, is therefore no sign that it's stable. In the other limit, if its carbon can also become graphite with no barrier, which may be too easy, the precursor alone first goes on depositing at 350 °C in rev-vdW-DF2. Only bare C atoms and chains become graphite, so any other fragments can jam the face, and delay that by over 100 K.", "rev-vdW-DF2": 623.0, "r²SCAN+rVV10": 648.0, "optB88-vdW": 623.0, "RPBE": 773.0}, {"member": "Ti₅Si₃(0001)", "note": "No temperature can be given in rev-vdW-DF2, r²SCAN+rVV10, optB88-vdW and RPBE. The precursor's carbon has no sink in the model's main runs, so any that stays shuts the face, and limits the growth by assumption. A lack of deposition by the precursor alone, or a window's upper end, is therefore no sign that it's stable. In the other limit, if its carbon can also become graphite with no barrier, which may be too easy, the precursor alone still stops up to 650 °C in rev-vdW-DF2. Other residues, or fragments that don't reach bare C, can still shut the face, so that is no sign of stability either."}], "agreement": {"margin": 25.0, "all methods but RPBE": {"on_each_member's_sign": {"agree": 4, "disagree": 0}, "on_each_pair's_order": {"agree": 2, "disagree": 2, "too_close_to_tell": 2}}, "all methods": {"on_each_member's_sign": {"agree": 4, "disagree": 0}, "on_each_pair's_order": {"agree": 1, "disagree": 2, "too_close_to_tell": 3}}, "r²SCAN+rVV10 against rev-vdW-DF2": {"on_each_member's_sign": {"agree": 4, "disagree": 0}, "on_each_pair's_order": {"agree": 2, "disagree": 1, "too_close_to_tell": 3}, "mean_difference": -6.25, "mean_absolute_difference_as_percent_of_the_mean_size": 8.0, "mean_absolute_difference_in_changes_between_members_as_percent_of_their_mean_size": 123.5}, "optB88-vdW against rev-vdW-DF2": {"on_each_member's_sign": {"agree": 4, "disagree": 0}, "on_each_pair's_order": {"agree": 2, "disagree": 2, "too_close_to_tell": 2}, "mean_difference": -50.0, "mean_absolute_difference_as_percent_of_the_mean_size": 7.1, "mean_absolute_difference_in_changes_between_members_as_percent_of_their_mean_size": 129.4}, "RPBE against rev-vdW-DF2": {"on_each_member's_sign": {"agree": 2, "disagree": 0}, "on_each_pair's_order": {"agree": 0, "disagree": 0, "too_close_to_tell": 1}, "mean_difference": 100.0, "mean_absolute_difference_as_percent_of_the_mean_size": 15.1, "mean_absolute_difference_in_changes_between_members_as_percent_of_their_mean_size": 133.3}}}, {"quantity": "the width of the film's window of self-limited growth up to 400 °C, in K (25 for each temperature in it)", "methods_and_checks": ["Our own mean-field simulations of thermal ALD on one face of the film, every 25 °C from 50 to 650 °C, with rate constants from plane-wave DFT: rev-vdW-DF2's structures and vibrations, and each functional's single points. Doses are 10 Pa of the precursor for 2 s and 100 Pa of each co-reactant for 10 s. optB88-vdW is close kin to rev-vdW-DF2, and RPBE has no dispersion, which can give a molecule a false barrier to landing. The model has only the film's own surface and buries free carbon only where a quantity says so, so it can miss the decomposition that ends a real window. It assumes that by-products never return, so that an uphill cycle can run, that a dose of Si or B limits itself, and that just one layer of a compound film can react in a cycle, and mixes freely. It also assumes that H and a co-reactant's own species don't crowd the precursor's, though in DFT's layers they do. Many windows rest on that, so a note gives rev-vdW-DF2's value with shared crowding where it differs. Each cycle has its own list of steps, whose choice can change a carbon-bearing precursor's growth hundreds of times, and decide whether there is any. A full layer can jam, since a step's products need their whole size in it, which can give a false lack of growth. Growth can be very sensitive to those sizes: making one residue 7% smaller cut one cycle's a hundredfold, and giving fragments that differ only in H their own sizes, in place of one, moved some onsets by over 200 K, in several functionals alike. Growth counts as the film's where it's near its composition, the precursor doesn't go on depositing with its residues, and no one foreign solid stays favoured, with over one atom a nm² of its foreign elements on the face, through all the doses (in unlimited growth, the precursor's) of the last cycle, or of most of the last ones where they swing. One usually is after some dose, so a real film may be impure. Growth doesn't count as self-limited where a longer dose of the precursor, or of a co-reactant with Al or Zn, was found to raise the deposit steeply, to several layers. All four functionals put every checked deposition from a halide, a carbonyl or RuO4 too far uphill, by about half of its enthalpy's mean size, so a lack of growth, or etching, may be false even where they agree. This model missed our pass mark against published processes (70% of each outcome right, and temperatures within 50 K, better than guessing their median and 75% in order). So did an earlier version, whose cases guided its changes. It ran at its own doses, on flat faces, and is fitted to no case, but wasn't built blind to any. Growth counted, self-limited or not, at any temperature that the paper tried, unless one foreign solid stayed favoured. The figures are rev-vdW-DF2's. Its new cases are too few for a pass. Of 6 processes that grew the metal, it grew it in 3, but all of those are just old cases with one more dose. In 6 that grew an oxide or a nitride, it grew no metal, but nothing else either. For 7 precursors, its temperatures of decomposition were a mean 219 K from the published ones (42% of the absolute temperature; +162 K with its sign), or 120 K (23%; +40 K) if their carbon can become graphite, against 85 K for guessing their median. Many of the published ones are only upper bounds, and one is disputed. On the old cases, which are no test of the changes, it grew the metal in 19 of the 24 that did (RPBE in 4, and rev-vdW-DF2 in 2 if every adsorbate crowds every other), and wrongly in 3 of the 11 that didn't. It was off by 78 K (16%; +58 K) in 18 lowest reported temperatures of growth, against 47 K for guessing, and by 267 K (50%; +255 K) in 8 of decomposition, or 126 K (24%; +37 K) with graphite, against 86 K. Temperatures outside 50 to 650 °C count as those ends, and without graphite 9 of the 15 precursors didn't decompose below 650 °C. Most of the processes that grew the metal burn the ligands of Ru, Rh or Ir, and none confirms the model's growth from a chloride, or of a silicide or an aluminide. The model also missed our pass mark on published processes for Co, Cu, Ni, Pt, W and four nitrides, with no silicide or aluminide among them. They were listed beforehand, but the model was then changed after runs on closely related cycles, and a few weren't calculated. In rev-vdW-DF2 it grew the metal in 13 of 15 that did (7 if every adsorbate crowds every other, and 4 in RPBE), though two of those were only a Cu precursor's own decomposition. The count stayed at 13 until more of nitrogen's steps were added, which made it 14, but that came after these results had been seen, so the gain is no test. It grew the metal in just 2 of 12 more that had been set aside as poorer tests. It grew a conducting nitride in 2 of 10 that did, and only from 450 °C. Of 28 that gave an oxide, another nitride or nothing, it wrongly grew the conductor in 11 (4 with that crowding), and nothing in 14. With O₂ or O₃ as the only co-reactant, all 12 processes of Co, Cu, Ni and W really gave oxides, but it gave the metal in 7. It was off by a mean 122 K (23% of the absolute temperature; +89 K with its sign) in 11 lowest reported temperatures of growth, most of all on the nitrides, against 79 K for guessing their median. In 11 temperatures of decomposition, many only bounds and none on Cu or Ni, it was off by 264 K (51%; +264 K), or 135 K (26%; +84 K) with graphite, against 66 K. Those figures count as 650 °C the 2 that didn't grow below that, and the 7 that didn't decompose (1 with graphite)."], "members": [{"member": "C49-TiSi₂(021)", "note": "The precursor's carbon has no sink in the model's main runs, so any that stays shuts the face, and limits the growth by assumption. A lack of deposition by the precursor alone, or a window's upper end, is therefore no sign that it's stable. In the other limit, if its carbon can also become graphite with no barrier, which may be too easy, the precursor alone first goes on depositing at 475 °C in rev-vdW-DF2. Only bare C atoms and chains become graphite, so any other fragments can jam the face, and delay that by over 100 K.", "rev-vdW-DF2": 0.0, "r²SCAN+rVV10": 0.0, "optB88-vdW": 0.0, "RPBE": 0.0}, {"member": "C54-TiSi₂(111)", "note": "The precursor's carbon has no sink in the model's main runs, so any that stays shuts the face, and limits the growth by assumption. A lack of deposition by the precursor alone, or a window's upper end, is therefore no sign that it's stable. In the other limit, if its carbon can also become graphite with no barrier, which may be too easy, the precursor alone first goes on depositing at 475 °C in rev-vdW-DF2. Only bare C atoms and chains become graphite, so any other fragments can jam the face, and delay that by over 100 K. Near or below the simulated amounts of C*, Cl* and Si*, DFT's layers rebuild the face or react, so their saturation is unsure, and a real face may go on reacting.", "rev-vdW-DF2": 0.0, "r²SCAN+rVV10": 0.0, "optB88-vdW": 0.0, "RPBE": 0.0}, {"member": "C54-TiSi₂(131)", "note": "The precursor's carbon has no sink in the model's main runs, so any that stays shuts the face, and limits the growth by assumption. A lack of deposition by the precursor alone, or a window's upper end, is therefore no sign that it's stable. In the other limit, if its carbon can also become graphite with no barrier, which may be too easy, the precursor alone first goes on depositing at 425 °C in rev-vdW-DF2. Only bare C atoms and chains become graphite, so any other fragments can jam the face, and delay that by over 100 K. ", "rev-vdW-DF2": 0.0, "r²SCAN+rVV10": 0.0, "optB88-vdW": 0.0, "RPBE": 0.0}, {"member": "TiSi(210)", "note": "At 475 to 500 °C in r²SCAN+rVV10 the deposit's ratio of Si to Ti is over an eighth off 1, so some or all of it is another silicide or the metal, though it counts as TiSi. The precursor's carbon has no sink in the model's main runs, so any that stays shuts the face, and limits the growth by assumption. A lack of deposition by the precursor alone, or a window's upper end, is therefore no sign that it's stable. In the other limit, if its carbon can also become graphite with no barrier, which may be too easy, the precursor alone first goes on depositing at 350 °C in rev-vdW-DF2. Only bare C atoms and chains become graphite, so any other fragments can jam the face, and delay that by over 100 K. At 375 to 400 °C in rev-vdW-DF2; 400 °C in r²SCAN+rVV10; 400 °C in optB88-vdW the cycles don't settle, but swing, and their mean is given. Such swings need the model's uniform layer, and may not be real.", "rev-vdW-DF2": 0.0, "r²SCAN+rVV10": 0.0, "optB88-vdW": 0.0, "RPBE": 0.0}, {"member": "Ti₅Si₃(0001)", "note": "The precursor's carbon has no sink in the model's main runs, so any that stays shuts the face, and limits the growth by assumption. A lack of deposition by the precursor alone, or a window's upper end, is therefore no sign that it's stable. In the other limit, if its carbon can also become graphite with no barrier, which may be too easy, the precursor alone still stops up to 650 °C in rev-vdW-DF2. Other residues, or fragments that don't reach bare C, can still shut the face, so that is no sign of stability either. ", "rev-vdW-DF2": 0.0, "r²SCAN+rVV10": 0.0, "optB88-vdW": 0.0, "RPBE": 0.0}], "agreement": {"margin": 25.0, "all methods but RPBE": {"on_each_member's_sign": {"agree": 0, "disagree": 0, "too_close_to_tell": 5}, "on_each_pair's_order": {"agree": 0, "disagree": 0, "too_close_to_tell": 10}}, "all methods": {"on_each_member's_sign": {"agree": 0, "disagree": 0, "too_close_to_tell": 5}, "on_each_pair's_order": {"agree": 0, "disagree": 0, "too_close_to_tell": 10}}, "r²SCAN+rVV10 against rev-vdW-DF2": {"on_each_member's_sign": {"agree": 0, "disagree": 0, "too_close_to_tell": 5}, "on_each_pair's_order": {"agree": 0, "disagree": 0, "too_close_to_tell": 10}, "mean_difference": 0.0, "mean_absolute_difference_as_percent_of_the_mean_size": null, "mean_absolute_difference_in_changes_between_members_as_percent_of_their_mean_size": null}, "optB88-vdW against rev-vdW-DF2": {"on_each_member's_sign": {"agree": 0, "disagree": 0, "too_close_to_tell": 5}, "on_each_pair's_order": {"agree": 0, "disagree": 0, "too_close_to_tell": 10}, "mean_difference": 0.0, "mean_absolute_difference_as_percent_of_the_mean_size": null, "mean_absolute_difference_in_changes_between_members_as_percent_of_their_mean_size": null}, "RPBE against rev-vdW-DF2": {"on_each_member's_sign": {"agree": 0, "disagree": 0, "too_close_to_tell": 5}, "on_each_pair's_order": {"agree": 0, "disagree": 0, "too_close_to_tell": 10}, "mean_difference": 0.0, "mean_absolute_difference_as_percent_of_the_mean_size": null, "mean_absolute_difference_in_changes_between_members_as_percent_of_their_mean_size": null}}}]}